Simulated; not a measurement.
{"series": "Selective deposition: AlMe₂(OiPr) [isopropoxodimethylaluminium] on a layer of each inhibitor on bare W(110)", "what_changes": "the inhibitor", "about": "These values are gathered from the members' own records, and the series may have further members that aren't given here. A pair of members is compared in the methods that have both. The methods disagree on it if two put it in opposite orders, each by more than any stated margin, and it's otherwise too close to tell if one is within that margin. Signs are counted likewise. A percentage is null where the mean size is within the margin. Agreement between methods doesn't show that they're right.", "quantities": [{"quantity": "the whole precursor's adsorption energy on the full layer, in eV", "methods_and_checks": ["Plane-wave PAW DFT on slabs in the DFT code. Learned potentials proposed the structures, r²SCAN+rVV10 converged them, and any other method is a single point on those. Energies have no zero-point terms. Each member has the fastest of its searched reactions, by transition-state theory at 250 °C and 10 Pa, so the sort can change along the series. A product can fall back until its by-product leaves, or until a further step uses it up, which is assumed to take a second. An H atom that splits off an arriving molecule on a metal is assumed not to return. The layer is one packing in a small periodic cell, on an ideal slab, and a missing molecule repeats in every cell. A real layer has a range of gaps, and boundaries and dirt, and can spread aside to make room. A co-reactant can also change it, as by hydrolysing a silane's remaining ligands. So these numbers don't say whether a real film grows. No barrier in a layer has been checked against a measurement. Forty cases on layers were searched again, from another seed and with twice the effort. In r²SCAN+rVV10, 76 bound states moved by 0.06 eV on average (5% of the binding), and three were lower by 0.2 to 0.9 eV. 126 reactions' tops moved by 0.15 eV (13% of their mean distance from the gas's level): 12 were lower by 0.2 to 1.3 eV, and 14 higher by 0.2 to 1.0. So the fastest rate at 250 °C moved over a hundredfold on 17 of 75 faces. Both searches share their potentials and their rules for sites, and can miss the same path. These are calculated steps on ideal slabs, and no forecast of whether or where a film grows, even where the methods agree. A rule that we built on such steps called 22 of 50 published cases of selective deposition rightly (44%), where always saying “no selectivity” gets 25."], "members": [{"member": "Hacac [acetylacetone (enol)]", "r²SCAN+rVV10": -0.6, "rev-vdW-DF2": -0.5, "optB88-vdW": -0.7}, {"member": "SiMe₂(NMe₂)₂ [bis(dimethylamino)dimethylsilane]", "r²SCAN+rVV10": -0.64, "rev-vdW-DF2": -0.51, "optB88-vdW": -0.69}, {"member": "SiMe₃(NMe₂) [(dimethylamino)trimethylsilane]", "r²SCAN+rVV10": -0.58, "rev-vdW-DF2": -0.48, "optB88-vdW": -0.68}, {"member": "aniline", "r²SCAN+rVV10": -1.36, "rev-vdW-DF2": -1.06, "optB88-vdW": -1.31}]}, {"quantity": "the energy of the fastest reaction's top on the full layer, from the reactants, in eV", "methods_and_checks": ["Plane-wave PAW DFT on slabs in the DFT code. Learned potentials proposed the structures, r²SCAN+rVV10 converged them, and any other method is a single point on those. Energies have no zero-point terms. Each member has the fastest of its searched reactions, by transition-state theory at 250 °C and 10 Pa, so the sort can change along the series. A product can fall back until its by-product leaves, or until a further step uses it up, which is assumed to take a second. An H atom that splits off an arriving molecule on a metal is assumed not to return. The layer is one packing in a small periodic cell, on an ideal slab, and a missing molecule repeats in every cell. A real layer has a range of gaps, and boundaries and dirt, and can spread aside to make room. A co-reactant can also change it, as by hydrolysing a silane's remaining ligands. So these numbers don't say whether a real film grows. No barrier in a layer has been checked against a measurement. Forty cases on layers were searched again, from another seed and with twice the effort. In r²SCAN+rVV10, 76 bound states moved by 0.06 eV on average (5% of the binding), and three were lower by 0.2 to 0.9 eV. 126 reactions' tops moved by 0.15 eV (13% of their mean distance from the gas's level): 12 were lower by 0.2 to 1.3 eV, and 14 higher by 0.2 to 1.0. So the fastest rate at 250 °C moved over a hundredfold on 17 of 75 faces. Both searches share their potentials and their rules for sites, and can miss the same path. These are calculated steps on ideal slabs, and no forecast of whether or where a film grows, even where the methods agree. A rule that we built on such steps called 22 of 50 published cases of selective deposition rightly (44%), where always saying “no selectivity” gets 25."], "members": [{"member": "Hacac [acetylacetone (enol)]", "note": "[C₅H₇O₂]* + AlMe₂(OiPr) → Me* + [C₅H₇O₂]AlMe(OiPr)*, where the inhibitor's group is in square brackets. Its top is a constrained structure, and no saddle.", "r²SCAN+rVV10": 0.25, "rev-vdW-DF2": 0.48, "optB88-vdW": 0.34}, {"member": "SiMe₂(NMe₂)₂ [bis(dimethylamino)dimethylsilane]", "note": "AlMe₂(OiPr) → AlC₄H₁₀O* + CH₃*. Its top is a constrained structure, and no saddle.", "r²SCAN+rVV10": 0.07, "rev-vdW-DF2": 0.31, "optB88-vdW": 0.12}, {"member": "SiMe₃(NMe₂) [(dimethylamino)trimethylsilane]", "note": "AlMe₂(OiPr) → AlMe(OiPr)* + Me*. Its top is a constrained structure, and no saddle.", "r²SCAN+rVV10": -0.03, "rev-vdW-DF2": 0.21, "optB88-vdW": -0.01}, {"member": "aniline", "note": "[C₆H₅N]H* + AlMe₂(OiPr) → [C₆H₅N]AlMe(OiPr)* + CH₄, where the inhibitor's group is in square brackets.", "r²SCAN+rVV10": -0.07, "rev-vdW-DF2": 0.17, "optB88-vdW": 0.0}]}, {"quantity": "the whole precursor's adsorption energy on the layer with one molecule missing, in eV", "methods_and_checks": ["Plane-wave PAW DFT on slabs in the DFT code. Learned potentials proposed the structures, r²SCAN+rVV10 converged them, and any other method is a single point on those. Energies have no zero-point terms. Each member has the fastest of its searched reactions, by transition-state theory at 250 °C and 10 Pa, so the sort can change along the series. A product can fall back until its by-product leaves, or until a further step uses it up, which is assumed to take a second. An H atom that splits off an arriving molecule on a metal is assumed not to return. The layer is one packing in a small periodic cell, on an ideal slab, and a missing molecule repeats in every cell. A real layer has a range of gaps, and boundaries and dirt, and can spread aside to make room. A co-reactant can also change it, as by hydrolysing a silane's remaining ligands. So these numbers don't say whether a real film grows. No barrier in a layer has been checked against a measurement. Forty cases on layers were searched again, from another seed and with twice the effort. In r²SCAN+rVV10, 76 bound states moved by 0.06 eV on average (5% of the binding), and three were lower by 0.2 to 0.9 eV. 126 reactions' tops moved by 0.15 eV (13% of their mean distance from the gas's level): 12 were lower by 0.2 to 1.3 eV, and 14 higher by 0.2 to 1.0. So the fastest rate at 250 °C moved over a hundredfold on 17 of 75 faces. Both searches share their potentials and their rules for sites, and can miss the same path. These are calculated steps on ideal slabs, and no forecast of whether or where a film grows, even where the methods agree. A rule that we built on such steps called 22 of 50 published cases of selective deposition rightly (44%), where always saying “no selectivity” gets 25."], "members": [{"member": "Hacac [acetylacetone (enol)]", "r²SCAN+rVV10": -2.54, "rev-vdW-DF2": -2.12, "optB88-vdW": -2.2}, {"member": "SiMe₂(NMe₂)₂ [bis(dimethylamino)dimethylsilane]", "r²SCAN+rVV10": -2.74, "rev-vdW-DF2": -2.33, "optB88-vdW": -2.4}, {"member": "SiMe₃(NMe₂) [(dimethylamino)trimethylsilane]", "r²SCAN+rVV10": -2.87, "rev-vdW-DF2": -2.54, "optB88-vdW": -2.66}, {"member": "aniline", "r²SCAN+rVV10": -2.18, "rev-vdW-DF2": -1.78, "optB88-vdW": -1.87}]}, {"quantity": "the energy of the fastest reaction's top on the layer with one molecule missing, from the reactants, in eV", "methods_and_checks": ["Plane-wave PAW DFT on slabs in the DFT code. Learned potentials proposed the structures, r²SCAN+rVV10 converged them, and any other method is a single point on those. Energies have no zero-point terms. Each member has the fastest of its searched reactions, by transition-state theory at 250 °C and 10 Pa, so the sort can change along the series. A product can fall back until its by-product leaves, or until a further step uses it up, which is assumed to take a second. An H atom that splits off an arriving molecule on a metal is assumed not to return. The layer is one packing in a small periodic cell, on an ideal slab, and a missing molecule repeats in every cell. A real layer has a range of gaps, and boundaries and dirt, and can spread aside to make room. A co-reactant can also change it, as by hydrolysing a silane's remaining ligands. So these numbers don't say whether a real film grows. No barrier in a layer has been checked against a measurement. Forty cases on layers were searched again, from another seed and with twice the effort. In r²SCAN+rVV10, 76 bound states moved by 0.06 eV on average (5% of the binding), and three were lower by 0.2 to 0.9 eV. 126 reactions' tops moved by 0.15 eV (13% of their mean distance from the gas's level): 12 were lower by 0.2 to 1.3 eV, and 14 higher by 0.2 to 1.0. So the fastest rate at 250 °C moved over a hundredfold on 17 of 75 faces. Both searches share their potentials and their rules for sites, and can miss the same path. These are calculated steps on ideal slabs, and no forecast of whether or where a film grows, even where the methods agree. A rule that we built on such steps called 22 of 50 published cases of selective deposition rightly (44%), where always saying “no selectivity” gets 25."], "members": [{"member": "Hacac [acetylacetone (enol)]", "note": "AlMe₂(OiPr) → AlC₄H₁₀O* + CH₃*. Its top is a constrained structure, and no saddle.", "r²SCAN+rVV10": -2.62, "rev-vdW-DF2": -2.22, "optB88-vdW": -2.2}, {"member": "SiMe₂(NMe₂)₂ [bis(dimethylamino)dimethylsilane]", "note": "AlMe₂(OiPr) → its products* (Al–C parted). It's taken to have no barrier, which DFT didn't test."}, {"member": "SiMe₃(NMe₂) [(dimethylamino)trimethylsilane]", "note": "AlMe₂(OiPr) → AlC₄H₁₀O* + CH₃*. Its top is a constrained structure, and no saddle.", "r²SCAN+rVV10": -2.9, "rev-vdW-DF2": -2.45, "optB88-vdW": -2.48}, {"member": "aniline", "note": "AlMe₂(OiPr) → AlC₄H₁₀O* + CH₃*.", "r²SCAN+rVV10": -2.09, "rev-vdW-DF2": -1.72, "optB88-vdW": -1.77}]}]}